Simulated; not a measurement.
{"series": "Ordered monolayers: R–C≡CH → RCC* + ½ H₂; bare Cu(111); 4.55 molecules per nm²", "what_changes": "the tail", "about": "These values are gathered from the members' own records, and the series may have further members that aren't given here. A pair of members is compared in the methods that have both. The methods disagree on it if two put it in opposite orders, each by more than any stated margin, and it's otherwise too close to tell if one is within that margin. Signs are counted likewise. A percentage is null where the mean size is within the margin. Agreement between methods doesn't show that they're right.", "quantities": [{"quantity": "the energy of the equation, per molecule, in eV", "methods_and_checks": ["Plane-wave PAW DFT in VASP 6.6.1, at 0 K with no vibrations. rev-vdW-DF2 relaxed the structures, and r²SCAN+rVV10, optB88-vdW and BEEF-vdW are single points on those. These calculations missed our marks against measured monolayers, as their changes of work function are off by 69 to 87%, mostly too negative, and their energies are unchecked. A second, harder search of 55 random layers found a packing over 0.1 eV lower for 3 of them, by up to 0.3 eV (16%). It moved their changes of work function, which depend strongly on the packing, by about 0.14 eV (12%) on average, and by up to 1.6 eV."], "members": [{"member": "R = butyl", "rev-vdW-DF2": -0.92, "r²SCAN+rVV10": -1.16, "optB88-vdW": -1.02, "BEEF-vdW": -0.5}, {"member": "R = phenyl", "rev-vdW-DF2": -1.05, "r²SCAN+rVV10": -1.33, "optB88-vdW": -1.15, "BEEF-vdW": -0.57}, {"member": "R = octyl", "rev-vdW-DF2": -1.27, "r²SCAN+rVV10": -1.52, "optB88-vdW": -1.51, "BEEF-vdW": -0.73}, {"member": "R = dodecyl", "rev-vdW-DF2": -1.62, "r²SCAN+rVV10": -1.89, "optB88-vdW": -2.01, "BEEF-vdW": -1.01}, {"member": "R = octadecyl", "rev-vdW-DF2": -2.13, "r²SCAN+rVV10": -2.41, "optB88-vdW": -2.72, "BEEF-vdW": -1.32}], "agreement": {"margin": 0.1, "all methods": {"on_each_member's_sign": {"agree": 5, "disagree": 0}, "on_each_pair's_order": {"agree": 9, "disagree": 0, "too_close_to_tell": 1}}, "r²SCAN+rVV10 against rev-vdW-DF2": {"on_each_member's_sign": {"agree": 5, "disagree": 0}, "on_each_pair's_order": {"agree": 10, "disagree": 0}, "mean_difference": -0.264, "mean_absolute_difference_as_percent_of_the_mean_size": 18.9, "mean_absolute_difference_in_changes_between_members_as_percent_of_their_mean_size": 3.7}, "optB88-vdW against rev-vdW-DF2": {"on_each_member's_sign": {"agree": 5, "disagree": 0}, "on_each_pair's_order": {"agree": 10, "disagree": 0}, "mean_difference": -0.284, "mean_absolute_difference_as_percent_of_the_mean_size": 20.3, "mean_absolute_difference_in_changes_between_members_as_percent_of_their_mean_size": 42.5}, "BEEF-vdW against rev-vdW-DF2": {"on_each_member's_sign": {"agree": 5, "disagree": 0}, "on_each_pair's_order": {"agree": 9, "disagree": 0, "too_close_to_tell": 1}, "mean_difference": 0.572, "mean_absolute_difference_as_percent_of_the_mean_size": 40.9, "mean_absolute_difference_in_changes_between_members_as_percent_of_their_mean_size": 30.4}}}, {"quantity": "the change of work function, in eV", "methods_and_checks": ["Plane-wave PAW DFT in VASP 6.6.1, at 0 K with no vibrations. rev-vdW-DF2 relaxed the structures, and r²SCAN+rVV10, optB88-vdW and BEEF-vdW are single points on those. These calculations missed our marks against measured monolayers, as their changes of work function are off by 69 to 87%, mostly too negative, and their energies are unchecked. A second, harder search of 55 random layers found a packing over 0.1 eV lower for 3 of them, by up to 0.3 eV (16%). It moved their changes of work function, which depend strongly on the packing, by about 0.14 eV (12%) on average, and by up to 1.6 eV."], "members": [{"member": "R = butyl", "rev-vdW-DF2": -2.03, "r²SCAN+rVV10": -2.11, "optB88-vdW": -1.92, "BEEF-vdW": -1.88}, {"member": "R = phenyl", "rev-vdW-DF2": -1.8, "r²SCAN+rVV10": -1.88, "optB88-vdW": -1.72, "BEEF-vdW": -1.64}, {"member": "R = octyl", "rev-vdW-DF2": -1.98, "r²SCAN+rVV10": -2.06, "optB88-vdW": -1.98, "BEEF-vdW": -1.84}, {"member": "R = dodecyl", "rev-vdW-DF2": -2.02, "r²SCAN+rVV10": -2.11, "optB88-vdW": -1.95, "BEEF-vdW": -1.88}, {"member": "R = octadecyl", "rev-vdW-DF2": -1.88, "r²SCAN+rVV10": -1.96, "optB88-vdW": -1.81, "BEEF-vdW": -1.74}], "agreement": {"margin": 0.3, "all methods": {"on_each_member's_sign": {"agree": 5, "disagree": 0}, "on_each_pair's_order": {"agree": 0, "disagree": 0, "too_close_to_tell": 10}}, "r²SCAN+rVV10 against rev-vdW-DF2": {"on_each_member's_sign": {"agree": 5, "disagree": 0}, "on_each_pair's_order": {"agree": 0, "disagree": 0, "too_close_to_tell": 10}, "mean_difference": -0.082, "mean_absolute_difference_as_percent_of_the_mean_size": 4.2, "mean_absolute_difference_in_changes_between_members_as_percent_of_their_mean_size": null}, "optB88-vdW against rev-vdW-DF2": {"on_each_member's_sign": {"agree": 5, "disagree": 0}, "on_each_pair's_order": {"agree": 0, "disagree": 0, "too_close_to_tell": 10}, "mean_difference": 0.066, "mean_absolute_difference_as_percent_of_the_mean_size": 3.4, "mean_absolute_difference_in_changes_between_members_as_percent_of_their_mean_size": null}, "BEEF-vdW against rev-vdW-DF2": {"on_each_member's_sign": {"agree": 5, "disagree": 0}, "on_each_pair's_order": {"agree": 0, "disagree": 0, "too_close_to_tell": 10}, "mean_difference": 0.146, "mean_absolute_difference_as_percent_of_the_mean_size": 7.5, "mean_absolute_difference_in_changes_between_members_as_percent_of_their_mean_size": null}}}]}